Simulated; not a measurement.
{"material": "I4₁/amd Mo₂N(001) on Ia-3 Sc₂O₃(100)", "family": "metals on semiconductors and insulators", "design": {"substrate": "Sc2O3", "film": "Mo2N", "fit": 1}, "method": "One abrupt interface between two stoichiometric slabs in vacuum, at 0 K, with the film strained to the substrate. Indices are on the axes of each space group's standard setting. Each crystal was relaxed beforehand in r²SCAN+rVV10 in VASP. The learned potential PET-MAD ranked its faces and endings, and with D3 chose the arrangement, and but for magnetic metals and some other magnets set the film's thinning and inner displacements and each slab's far face, which DFT holds as they are. r²SCAN+rVV10 in our DFT code (PAW, 480 eV, dipole correction) relaxed up to 6 Å on each side of the interface, and the same atoms of each slab alone, for up to three pairs of endings. The values are those of the pair with the highest work of separation less the cost of its two cuts, which is the potential's less what the bare slabs gain in DFT. Band edges are those of the unstrained bulk crystals in HSE06, plus any spin–orbit shift from r²SCAN in VASP, lined up by the atoms' potentials in each slab's middle, and followed to the interface along any field there.", "check_against_measurements": {"summary": "The barriers were compared with published measurements on 249 pairs, whatever face was measured and with a pair's two barriers related by its measured gap, and were 0.45 eV off for electrons and 0.53 for holes (root mean square), with the largest misses on wide gaps. Their differences between two substrates under one metal beat predicting none, though for electrons only narrowly without the gaps of over 5 eV, but those between two metals on one substrate didn't: they were 0.44 eV off against 0.38, though 70% of those measured at 0.2 eV or more had the right sign. The works were compared with those of 62 pairs, mostly from liquid drops on ceramics or glass and then raised by 28% (the median by which the solid metals' calculated surface energies exceed their liquids' measured surface tensions), and were 0.76 J/m² too high on average, most of all on nitrides, SiC and diamond, and their differences were worse than predicting none (1.04 against 0.54 J/m²). The dipole is unchecked. Where two metals' barriers were calculated to differ by 0.65 eV or more, the measured difference was typically a third of that, so a ranking of metals is the calculation's, and may not hold in real contacts. The 25 electron barriers that were calculated at 0.6 eV or less, with 1.5 eV or more for holes, were 0.5 eV too low on average. About a fifth of the library was added after this comparison: most of its magnets, ordered alloys and semimetals, every crystal of over 24 atoms, and those with Pr, Nd or a noble gas. Eleven electron barriers with those metals, seven of them Cr's, were then 0.77 eV off, or 0.43 without Cr on BN, which was 2.2 eV too low. Three more were stopped unfinished.", "properties": {"electron barrier": {"bar": "missed, with an error in a change of substrate of 0.63 eV, against a bar of 0.40 and 1.31 for predicting no change", "least_change_taken_as_resolved": "0.65 eV"}, "hole barrier": {"bar": "missed, with an error in a change of substrate of 0.80 eV, against a bar of 0.40 and 1.71 for predicting no change", "least_change_taken_as_resolved": "0.8 eV"}}, "failed": {"a barrier's change between two metals on one substrate": "an error of 0.44 eV, against a bar of 0.40 and 0.38 for predicting no change", "work of separation": "an error in a change of 1.04 J/m², against a bar of 0.45 and 0.54 for predicting no change"}}, "known_limit": "Against measurements of liquid metals on crystals with a gap, this method's works of separation did worse than predicting no change. They are those of ideal, clean faces, and can be many times the measured ones, above all on diamond, SiC and nitrides.", "warnings": ["Only those faces of Sc₂O₃ that have small cells were tried, so it may have one of lower energy.", "Nothing tests how far the two crystals would react in time, or whether this interface could be grown. Other faces, endings or oxygen contents can give very different values."], "caution": "Some of these results are doubtful; see the notes after them.", "substrate": {"formula": "Sc2O3", "space_group": "Ia-3", "lattice_lengths_A": [9.841, 9.841, 9.841], "face": "(100)", "cells_in_the_ending": 1, "outer_planes_before_relaxing": "O, Sc₂ at 1.2 Å, Sc₂ at 1.5 Å, O₇ at 2.3 Å (the cut goes through a plane of O₈, and leaves it partly filled, with O)", "on_the_relaxed_bare_face": "each element's outermost atom lies at a depth of 0.0 Å for O and 1.2 Å for Sc", "hse06_gap_eV": 5.69, "r2scan_rvv10_gap_without_spin_orbit_coupling_eV": 4.42, "spin_orbit_coupling_included": false, "bare_ionisation_energy_eV": 6.22, "bare_electron_affinity_eV": 0.53}, "film": {"formula": "Mo2N", "space_group": "I4_1/amd", "lattice_lengths_A": [4.255, 4.255, 7.913], "face": "(001)", "cells_in_the_ending": 1, "outer_planes_before_relaxing": "Mo₂N, Mo₂N at 2.1 Å", "on_the_relaxed_bare_face": "each element's outermost atom lies at a depth of 0.0 Å for N and 0.2 Å for Mo", "note": "The lattice lengths are the unstrained crystal's, and the bare levels the strained film's.", "bare_work_function_eV": 3.63}, "fit": "5 cells of Mo₂N(001) on 1 of Sc₂O₃(100), with [120] along [001], in 96.9 Å² and 250 atoms; the film is strained by +3.4% and +3.4% in the plane and −3.0% along its normal", "values": {"electron_barrier_eV": 1.63, "hole_barrier_eV": 4.06, "work_of_separation_J_per_m2": 1.63, "shortest_distance_across_A": 1.96, "interface_dipole_eV": 1.46}, "standard_errors": {}, "definitions": {"electron_barrier_eV": "The substrate's conduction edge less the Fermi level.", "hole_barrier_eV": "The Fermi level less the substrate's valence edge.", "work_of_separation_J_per_m2": "The energy to part the interface into two relaxed slabs, with the film still strained.", "shortest_distance_across_A": "The shortest distance between an atom of the substrate and one of the film.", "interface_dipole_eV": "How far joining raises the film's levels against the substrate's, from where a common vacuum level puts them."}, "search": ["the learned potential PET-MAD, with D3's dispersion, relaxed 64 placings of 2 pairs of endings, and has a work of separation of 1.74 J/m² for this one", "Sc₂O₃ ends, before relaxing and in one cell of its face, in O, Sc₂ at 1.2 Å, Sc₂ at 1.5 Å, O₇ at 2.3 Å (the cut goes through a plane of O₈, and leaves it partly filled, with O)", "Mo₂N ends, before relaxing and in one cell of its face, in Mo₂N, Mo₂N at 2.1 Å"], "other_endings": ["in the same DFT with Sc₂O₃ ending in O₂, Sc₂ at 1.2 Å, Sc₂ at 1.5 Å, O₆ at 2.3 Å (the cut goes through a plane of O₈, and leaves it partly filled, with O₂), which ranks 0.14 J/m² behind: electron barrier 1.71 eV, hole barrier 3.98 eV, dipole −0.30 eV and work of separation 1.38 J/m², with a bare ionisation energy of 7.90 eV for Sc₂O₃ and Mo–O nearest across (its joined cell's furthest atom, of O, moved 0.89 Å)"], "bonding": "shortest distance across 1.96 Å (Mo–O, the film's atom first); contacts within 1.17 times their covalent radii and 0.7 Å of both atoms' shortest: Mo–O 7.2 per nm² at 1.96–2.54 Å, N–Sc 3.1 per nm² at 2.09–2.34 Å, Mo–Sc 4.1 per nm² at 2.66–2.91 Å", "structure": {"cell_A": [[9.841, 0.0, 0.0], [0.0, 9.841, 0.0], [0.0, 0.0, 44.8]], "symbols": "O Sc Sc Sc Sc O O O O O O O O O O O Sc Sc Sc Sc Sc Sc Sc Sc O O O O O O O O O O O O Sc Sc Sc Sc Sc Sc Sc Sc O O O O O O O O O O O O Sc Sc Sc Sc Sc Sc Sc Sc O O O O O O O O O O O O Sc Sc Sc Sc Sc Sc Sc Sc O O O O O O O O O O O O Sc Sc Sc Sc Sc Sc Sc Sc O O O O O O O O O O O O Sc Sc Sc Sc Sc Sc Sc Sc O O O O O O O O O O O O Sc Sc Sc Sc Sc Sc Sc Sc O O O O O O O O O O O Sc Sc Sc Sc O Mo N Mo Mo N Mo Mo N Mo Mo N Mo Mo N Mo Mo N Mo Mo N Mo Mo N Mo Mo N Mo Mo N Mo Mo N Mo Mo N Mo Mo N Mo Mo N Mo Mo N Mo Mo N Mo Mo N Mo Mo N Mo Mo N Mo Mo N Mo Mo N Mo Mo N Mo Mo N Mo Mo N Mo Mo N Mo Mo N Mo Mo N Mo Mo N Mo Mo N Mo Mo N Mo", "substrate_atoms": 160, "positions_from_the_learned_potential_A": [[8.39, 6.14, 6.64], [4.57, 7.18, 7.83], [9.37, 7.32, 7.8], [2.41, 0.12, 8.16], [7.64, 4.93, 8.02], [1.34, 8.16, 8.35], [8.88, 3.5, 8.71], [6.15, 6.56, 8.62], [3.66, 1.53, 8.65], [3.5, 5.94, 8.74], [8.45, 8.69, 8.8], [6.58, 0.97, 8.84], [6.22, 3.91, 9.1], [1.18, 1.06, 9.26], [8.75, 6.11, 9.3], [3.91, 8.7, 8.86], [7.35, 7.49, 10.1], [7.42, 2.4, 9.81], [2.57, 2.32, 10.14], [2.43, 7.29, 10.03], [5.1, 0.45, 9.85], [9.69, 4.53, 10.2], [9.76, 9.53, 10.09], [5.03, 5.15, 10.04], [8.8, 1.18, 11.02], [3.89, 3.72, 10.98], [5.93, 8.7, 10.98], [1.1, 6.07, 10.95], [3.43, 1.04, 11.35], [1.53, 8.73, 11.26], [6.45, 6.02, 11.33], [8.31, 3.84, 11.4], [3.75, 6.43, 11.41], [6.11, 1.56, 11.41], [8.65, 8.36, 11.5], [1.2, 3.4, 11.31], [2.49, 4.91, 12.13], [7.33, 0.06, 12.15], [9.48, 2.44, 12.5], [0.35, 7.39, 12.5], [5.26, 7.39, 12.48], [4.62, 2.43, 12.5], [7.37, 4.92, 12.86], [2.47, 9.83, 12.83], [6.09, 3.4, 13.55], [3.75, 8.32, 13.55], [1.17, 1.52, 13.55], [8.67, 6.44, 13.55], [6.44, 8.78, 13.65], [8.32, 1.07, 13.65], [3.4, 3.85, 13.65], [1.52, 5.99, 13.65], [1.07, 8.67, 14.01], [5.99, 6.09, 14.01], [3.85, 1.17, 14.01], [8.78, 3.75, 14.01], [2.46, 2.46, 14.94], [2.46, 7.38, 14.94], [7.38, 7.38, 14.94], [7.38, 2.46, 14.94], [0.0, 5.27, 14.94], [4.92, 9.49, 14.94], [4.92, 4.57, 14.94], [0.0, 0.35, 14.94], [3.85, 6.09, 15.88], [8.78, 8.67, 15.88], [1.07, 3.75, 15.88], [5.99, 1.17, 15.88], [8.32, 5.99, 16.23], [6.44, 3.85, 16.23], [1.52, 1.07, 16.23], [3.4, 8.78, 16.23], [8.67, 1.52, 16.34], [1.17, 6.44, 16.34], [3.75, 3.4, 16.34], [6.09, 8.32, 16.34], [7.38, 0.0, 17.05], [2.46, 4.92, 17.05], [4.57, 7.38, 17.4], [5.27, 2.46, 17.4], [0.35, 2.46, 17.4], [9.49, 7.38, 17.4], [2.46, 0.0, 17.76], [7.38, 4.92, 17.76], [1.17, 8.32, 18.47], [8.67, 3.4, 18.47], [6.09, 6.44, 18.47], [3.75, 1.52, 18.47], [1.52, 3.85, 18.57], [3.4, 5.99, 18.57], [8.32, 8.78, 18.57], [6.44, 1.07, 18.57], [5.99, 3.75, 18.93], [1.07, 1.17, 18.93], [8.78, 6.09, 18.93], [3.85, 8.67, 18.93], [7.38, 7.38, 19.86], [7.38, 2.46, 19.86], [2.46, 2.46, 19.86], [2.46, 7.38, 19.86], [4.92, 0.35, 19.86], [0.0, 4.57, 19.86], [0.0, 9.49, 19.86], [4.92, 5.27, 19.86], [8.78, 1.17, 20.8], [3.85, 3.75, 20.8], [5.99, 8.67, 20.8], [1.07, 6.09, 20.8], [3.4, 1.07, 21.15], [1.52, 8.78, 21.15], [6.44, 5.99, 21.15], [8.32, 3.85, 21.15], [3.75, 6.44, 21.26], [6.09, 1.52, 21.26], [8.67, 8.32, 21.26], [1.17, 3.4, 21.26], [2.49, 4.91, 21.97], [7.37, 0.01, 21.96], [9.53, 2.42, 22.27], [0.36, 7.4, 22.27], [5.23, 7.39, 22.31], [4.58, 2.46, 22.29], [7.36, 4.92, 22.61], [2.49, 9.8, 22.62], [6.09, 3.45, 23.38], [3.69, 8.27, 23.52], [1.21, 1.44, 23.3], [8.64, 6.44, 23.44], [6.41, 8.77, 23.53], [8.35, 1.05, 23.5], [3.45, 3.83, 23.49], [1.54, 6.04, 23.47], [1.03, 8.66, 23.81], [6.0, 6.12, 23.81], [3.9, 1.08, 23.79], [8.76, 3.75, 23.77], [2.55, 2.3, 24.66], [2.33, 7.54, 24.98], [7.31, 7.45, 24.68], [7.41, 2.52, 24.66], [0.07, 5.26, 24.51], [4.74, 9.36, 24.93], [4.97, 4.66, 24.78], [0.04, 0.28, 24.76], [3.68, 6.13, 25.52], [8.76, 8.62, 25.7], [1.16, 3.71, 25.24], [6.01, 1.1, 25.45], [6.58, 3.91, 26.09], [1.43, 1.14, 25.96], [3.22, 8.95, 26.27], [8.57, 1.58, 26.2], [0.78, 6.2, 26.15], [3.86, 3.41, 26.13], [6.08, 8.09, 26.22], [7.32, 9.75, 26.47], [2.4, 4.9, 26.33], [5.46, 2.36, 26.9], [0.39, 2.64, 26.77], [1.86, 3.74, 27.88], [9.06, 3.48, 37.93], [0.38, 5.34, 38.16], [6.25, 2.39, 37.82], [1.29, 2.43, 36.21], [9.2, 3.32, 35.98], [8.24, 1.37, 36.05], [2.27, 4.36, 34.29], [1.28, 2.34, 34.14], [9.19, 3.41, 33.96], [0.28, 5.33, 32.35], [2.33, 4.44, 32.24], [7.3, 4.44, 32.09], [9.09, 3.54, 30.21], [0.27, 5.38, 30.23], [6.31, 2.72, 30.14], [1.71, 2.2, 29.19], [8.88, 3.75, 28.12], [8.15, 1.8, 28.45], [5.12, 5.45, 37.93], [6.29, 7.31, 38.16], [2.32, 4.36, 37.82], [7.2, 4.39, 36.21], [5.26, 5.29, 35.98], [4.31, 3.34, 36.05], [8.18, 6.33, 34.29], [7.19, 4.3, 34.14], [5.26, 5.38, 33.96], [6.24, 7.34, 32.43], [8.25, 6.39, 32.22], [3.29, 6.41, 32.12], [5.28, 5.47, 30.23], [6.28, 7.35, 30.4], [2.31, 4.81, 30.21], [6.99, 4.45, 28.31], [5.14, 5.65, 28.11], [4.01, 3.88, 28.46], [7.09, 9.39, 37.93], [8.26, 1.41, 38.16], [4.28, 8.29, 37.82], [9.16, 8.33, 36.21], [7.23, 9.23, 35.98], [6.27, 7.28, 36.05], [0.31, 0.42, 34.29], [9.15, 8.24, 34.14], [7.23, 9.32, 33.96], [8.22, 1.43, 32.4], [0.39, 0.51, 32.27], [5.44, 0.53, 32.15], [7.36, 9.27, 30.54], [8.22, 1.44, 30.4], [4.28, 8.29, 30.19], [9.23, 8.43, 28.51], [7.32, 9.39, 28.51], [6.1, 7.51, 28.32], [3.16, 1.52, 37.93], [4.32, 3.37, 38.16], [0.35, 0.42, 37.82], [5.23, 0.46, 36.21], [3.29, 1.35, 35.98], [2.34, 9.25, 36.05], [6.21, 2.39, 34.29], [5.22, 0.37, 34.14], [3.29, 1.44, 33.96], [4.24, 3.4, 32.44], [6.28, 2.5, 32.25], [1.35, 2.55, 32.07], [3.49, 1.33, 30.54], [4.35, 3.5, 30.41], [0.34, 0.36, 30.22], [5.35, 0.38, 28.86], [3.74, 1.65, 28.37], [2.73, 9.61, 28.24], [1.19, 7.42, 37.93], [2.35, 9.28, 38.16], [8.22, 6.33, 37.82], [3.26, 6.36, 36.21], [1.32, 7.26, 35.98], [0.37, 5.31, 36.05], [4.24, 8.29, 34.29], [3.25, 6.27, 34.14], [1.32, 7.35, 33.96], [2.28, 9.25, 32.42], [4.3, 8.34, 32.27], [9.23, 8.33, 32.11], [1.32, 7.38, 30.28], [2.35, 9.27, 30.33], [8.19, 6.46, 30.07], [3.32, 6.71, 28.42], [1.47, 7.78, 28.25], [0.37, 6.01, 28.25]], "relaxed_positions_A": [[8.39, 6.14, 6.64], [4.57, 7.18, 7.83], [9.37, 7.32, 7.8], [2.41, 0.12, 8.16], [7.64, 4.93, 8.02], [1.34, 8.16, 8.35], [8.88, 3.5, 8.71], [6.15, 6.56, 8.62], [3.66, 1.53, 8.65], [3.5, 5.94, 8.74], [8.45, 8.69, 8.8], [6.58, 0.97, 8.84], [6.22, 3.91, 9.1], [1.18, 1.06, 9.26], [8.75, 6.11, 9.3], [3.91, 8.7, 8.86], [7.35, 7.49, 10.1], [7.42, 2.4, 9.81], [2.57, 2.32, 10.14], [2.43, 7.29, 10.03], [5.1, 0.45, 9.85], [9.69, 4.53, 10.2], [9.76, 9.53, 10.09], [5.03, 5.15, 10.04], [8.8, 1.18, 11.02], [3.89, 3.72, 10.98], [5.93, 8.7, 10.98], [1.1, 6.07, 10.95], [3.43, 1.04, 11.35], [1.53, 8.73, 11.26], [6.45, 6.02, 11.33], [8.31, 3.84, 11.4], [3.75, 6.43, 11.41], [6.11, 1.56, 11.41], [8.65, 8.36, 11.5], [1.2, 3.4, 11.31], [2.49, 4.91, 12.13], [7.33, 0.06, 12.15], [9.48, 2.44, 12.5], [0.35, 7.39, 12.5], [5.26, 7.39, 12.48], [4.62, 2.43, 12.5], [7.37, 4.92, 12.86], [2.47, 9.83, 12.83], [6.09, 3.4, 13.55], [3.75, 8.32, 13.55], [1.17, 1.52, 13.55], [8.67, 6.44, 13.55], [6.44, 8.78, 13.65], [8.32, 1.07, 13.65], [3.4, 3.85, 13.65], [1.52, 5.99, 13.65], [1.07, 8.67, 14.01], [5.99, 6.09, 14.01], [3.85, 1.17, 14.01], [8.78, 3.75, 14.01], [2.46, 2.46, 14.94], [2.46, 7.38, 14.94], [7.38, 7.38, 14.94], [7.38, 2.46, 14.94], [0.0, 5.27, 14.94], [4.92, 9.49, 14.94], [4.92, 4.57, 14.94], [0.0, 0.35, 14.94], [3.85, 6.09, 15.88], [8.78, 8.67, 15.88], [1.07, 3.75, 15.88], [5.99, 1.17, 15.88], [8.32, 5.99, 16.23], [6.44, 3.85, 16.23], [1.52, 1.07, 16.23], [3.4, 8.78, 16.23], [8.67, 1.52, 16.34], [1.17, 6.44, 16.34], [3.75, 3.4, 16.34], [6.09, 8.32, 16.34], [7.38, 0.0, 17.05], [2.46, 4.92, 17.05], [4.57, 7.38, 17.4], [5.27, 2.46, 17.4], [0.35, 2.46, 17.4], [9.49, 7.38, 17.4], [2.46, 0.0, 17.76], [7.38, 4.92, 17.76], [1.17, 8.32, 18.47], [8.67, 3.4, 18.47], [6.09, 6.44, 18.47], [3.75, 1.52, 18.47], [1.52, 3.85, 18.57], [3.4, 5.99, 18.57], [8.32, 8.78, 18.57], [6.44, 1.07, 18.57], [5.99, 3.75, 18.93], [1.07, 1.17, 18.93], [8.78, 6.09, 18.93], [3.85, 8.67, 18.93], [7.38, 7.38, 19.86], [7.38, 2.46, 19.86], [2.46, 2.46, 19.86], [2.46, 7.38, 19.86], [4.92, 0.35, 19.86], [0.0, 4.57, 19.86], [0.0, 9.49, 19.86], [4.92, 5.27, 19.86], [8.78, 1.17, 20.8], [3.85, 3.75, 20.8], [5.99, 8.67, 20.8], [1.07, 6.09, 20.8], [3.4, 1.07, 21.15], [1.52, 8.78, 21.15], [6.44, 5.99, 21.15], [8.32, 3.85, 21.15], [3.75, 6.44, 21.26], [6.09, 1.52, 21.26], [8.67, 8.32, 21.26], [1.17, 3.4, 21.26], [2.48, 4.92, 21.98], [7.37, 0.0, 21.99], [9.52, 2.44, 22.29], [0.36, 7.39, 22.32], [5.23, 7.39, 22.35], [4.58, 2.46, 22.32], [7.37, 4.93, 22.65], [2.5, 9.79, 22.66], [6.1, 3.44, 23.37], [3.71, 8.25, 23.55], [1.21, 1.45, 23.26], [8.65, 6.44, 23.48], [6.41, 8.77, 23.53], [8.33, 1.08, 23.48], [3.44, 3.83, 23.45], [1.53, 6.02, 23.48], [1.06, 8.65, 23.82], [5.99, 6.12, 23.81], [3.91, 1.08, 23.8], [8.77, 3.76, 23.78], [2.56, 2.32, 24.68], [2.36, 7.52, 25.05], [7.3, 7.46, 24.75], [7.41, 2.53, 24.68], [0.09, 5.26, 24.59], [4.77, 9.37, 24.97], [4.94, 4.66, 24.79], [0.02, 0.28, 24.71], [3.65, 6.07, 25.62], [8.71, 8.69, 25.6], [1.16, 3.72, 25.32], [6.03, 1.1, 25.52], [6.58, 3.94, 26.06], [1.42, 1.09, 25.88], [3.25, 8.94, 26.28], [8.55, 1.63, 26.26], [0.83, 6.21, 26.23], [3.9, 3.36, 26.02], [6.1, 8.14, 26.28], [7.36, 9.77, 26.57], [2.39, 4.83, 26.52], [5.48, 2.45, 26.92], [0.44, 2.52, 26.79], [2.12, 3.25, 27.76], [9.09, 3.64, 38.07], [0.41, 5.5, 38.31], [6.28, 2.55, 37.96], [1.32, 2.59, 36.36], [9.22, 3.48, 36.13], [8.27, 1.54, 36.19], [2.3, 4.52, 34.44], [1.31, 2.5, 34.28], [9.22, 3.57, 34.1], [0.31, 5.55, 32.48], [2.38, 4.54, 32.38], [7.31, 4.51, 32.22], [9.1, 3.71, 30.4], [0.21, 5.57, 30.34], [6.35, 2.69, 30.3], [1.33, 2.61, 29.43], [9.01, 3.85, 28.24], [8.24, 1.88, 28.59], [5.15, 5.61, 38.07], [6.31, 7.47, 38.31], [2.34, 4.52, 37.96], [7.22, 4.56, 36.36], [5.28, 5.45, 36.13], [4.33, 3.5, 36.19], [8.2, 6.49, 34.44], [7.21, 4.46, 34.28], [5.28, 5.54, 34.1], [6.28, 7.53, 32.55], [8.23, 6.47, 32.35], [3.31, 6.52, 32.24], [5.32, 5.53, 30.41], [6.24, 7.42, 30.52], [2.2, 4.99, 30.35], [7.08, 4.51, 28.48], [5.16, 5.56, 28.32], [3.96, 3.74, 28.68], [7.12, 9.55, 38.07], [8.28, 1.57, 38.31], [4.31, 8.45, 37.96], [9.19, 8.49, 36.36], [7.25, 9.39, 36.13], [6.3, 7.44, 36.19], [0.33, 0.58, 34.44], [9.18, 8.4, 34.28], [7.25, 9.48, 34.1], [8.24, 1.62, 32.53], [0.41, 0.58, 32.4], [5.38, 0.57, 32.2], [7.4, 9.39, 30.69], [8.29, 1.41, 30.53], [4.28, 8.37, 30.3], [9.28, 8.46, 28.69], [7.41, 9.36, 28.62], [6.2, 7.45, 28.46], [3.18, 1.68, 38.07], [4.35, 3.54, 38.31], [0.37, 0.58, 37.96], [5.25, 0.62, 36.36], [3.32, 1.52, 36.13], [2.36, 9.41, 36.19], [6.24, 2.55, 34.44], [5.24, 0.53, 34.28], [3.31, 1.6, 34.1], [4.28, 3.53, 32.55], [6.3, 2.54, 32.38], [1.43, 2.7, 32.21], [3.41, 1.47, 30.42], [4.46, 3.49, 30.54], [0.43, 0.47, 30.34], [5.49, 0.38, 28.91], [3.99, 1.55, 28.36], [2.83, 9.53, 28.33], [1.21, 7.58, 38.07], [2.38, 9.44, 38.31], [8.25, 6.49, 37.96], [3.29, 6.52, 36.36], [1.35, 7.42, 36.13], [0.4, 5.47, 36.19], [4.27, 8.45, 34.44], [3.28, 6.43, 34.28], [1.35, 7.51, 34.1], [2.32, 9.44, 32.52], [4.33, 8.46, 32.39], [9.25, 8.44, 32.23], [1.38, 7.55, 30.38], [2.42, 9.42, 30.42], [8.09, 6.46, 30.21], [3.34, 6.62, 28.6], [1.53, 7.84, 28.32], [0.34, 6.12, 28.34]], "largest_force_eV_per_A": 0.068}, "notes_on_the_results": {"warnings": ["Sc₂O₃'s bare levels, and so the dipole, are those of its partly filled plane, and may be far from a real surface's. So may the line-up, where the crystals hardly bond.", "The crystals have begun to react or mix, and the values include that. These atoms have lost at least half of their shortest bonds to their own crystal, and are bonded to the other: 1 Mo of Mo₂N (from N to O)."]}, "run_times": ["structure search with the learned potential PET-MAD and D3 (250 atoms): 1,496 s on 16 vCPUs (AMD EPYC).", "r²SCAN+rVV10 potentials and edges of a bulk crystal in our DFT code (40 atoms): 10 s on 16 vCPUs (Intel Xeon).", "HSE06 band edges of a bulk crystal in our DFT code (40 atoms): 41 s on 60 vCPUs (AMD EPYC).", "r²SCAN+rVV10 relaxation of a slab in our DFT code, 5 runs (90 to 250 atoms): 117 to 3,843 s each on 16 vCPUs (AMD EPYC).", "r²SCAN+rVV10 single point of a slab in our DFT code, 2 runs (250 atoms): 451 to 631 s each on 60 vCPUs (AMD EPYC, Intel Xeon).", "r²SCAN+rVV10 single point of a slab in our DFT code, 3 runs (90 to 160 atoms): 83 to 420 s each on 16 vCPUs (AMD EPYC, Intel Xeon)."]}